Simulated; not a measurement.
{"material": "F-43m ZnSe(110) on Pnma CaTiO₃(001)", "family": "junctions of semiconductors and insulators", "design": {"substrate": "CaTiO3", "film": "ZnSe", "fit": 1}, "method": "One abrupt interface between two stoichiometric slabs in vacuum, at 0 K, with the film strained to the substrate. Indices are on the axes of each space group's standard setting. Each crystal was relaxed beforehand in r²SCAN+rVV10 in VASP. The learned potential PET-MAD ranked its faces and endings, and with D3 chose the arrangement, and but for magnetic metals and some other magnets set the film's thinning and inner displacements and each slab's far face, which DFT holds as they are. r²SCAN+rVV10 in our DFT code (PAW, 480 eV, dipole correction) relaxed up to 6 Å on each side of the interface, and the same atoms of each slab alone, for up to three pairs of endings. The values are those of the pair with the highest work of separation less the cost of its two cuts, which is the potential's less what the bare slabs gain in DFT. Band edges are those of the unstrained bulk crystals in HSE06, plus any spin–orbit shift from r²SCAN in VASP, lined up by the atoms' potentials in each slab's middle, and followed to the interface along any field there.", "check_against_measurements": {"summary": "The valence offsets were compared with published measurements on 103 pairs, whatever face was measured, and the conduction offsets on 40, many of them derived from measured gaps. They were 0.91 and 0.93 eV off (root mean square). Half of the valence offsets were within 0.38 eV, but 19 missed by over 1 eV, and the worst by 3.9 eV. Sorted afterwards, those with a face that is said to be made neutral by a partly filled plane, or with a warning of a field, did no better than predicting no change, and those with a gap of over 6 eV were about 1.2 eV off. The work and the dipole are unchecked. About a fifth of the library was added after this comparison: most of its magnets, ordered alloys and semimetals, every crystal of over 24 atoms, and those with Pr, Nd or a noble gas.", "properties": {"valence offset": {"bar": "missed, with a mean error in a change of 0.92 eV, against a bar of 0.35 and 1.76 for predicting no change", "least_change_taken_as_resolved": "0.95 eV"}, "conduction offset": {"bar": "missed, with a mean error in a change of 0.70 eV, against a bar of 0.35 and 1.42 for predicting no change", "least_change_taken_as_resolved": "0.95 eV"}}}, "known_limit": "Our DFT code often warns that a k-mesh, which is shifted off Γ, lacks the crystal's symmetry. For 107 bulk crystals with that warning, the HSE06 gaps were within 0.1 eV of VASP's. Its effect on the slabs is untested.", "warnings": ["Nothing tests how far the two crystals would react in time, or whether this interface could be grown. Other faces, endings or oxygen contents can give very different values."], "substrate": {"formula": "CaTiO3", "space_group": "Pnma", "lattice_lengths_A": [5.444, 7.62, 5.363], "face": "(001)", "cells_in_the_ending": 1, "outer_planes_before_relaxing": "O₂, O at 0.7 Å, Ca₂Ti₂ at 1.1 Å, O at 1.5 Å", "on_the_relaxed_bare_face": "each element's outermost atom lies at a depth of 0.0 Å for O, 0.7 Å for Ca and 0.9 Å for Ti", "hse06_gap_eV": 3.93, "r2scan_rvv10_gap_without_spin_orbit_coupling_eV": 2.82, "spin_orbit_coupling_included": false, "bare_ionisation_energy_eV": 7.32, "bare_electron_affinity_eV": 3.4}, "film": {"formula": "ZnSe", "space_group": "F-43m", "lattice_lengths_A": [5.645, 5.645, 5.645], "face": "(110)", "cells_in_the_ending": 1, "outer_planes_before_relaxing": "ZnSe, ZnSe at 2.0 Å", "on_the_relaxed_bare_face": "each element's outermost atom lies at a depth of 0.0 Å for Se and 0.7 Å for Zn", "note": "The lattice lengths are the unstrained crystal's, and the bare levels the strained film's.", "hse06_gap_eV": 2.34, "r2scan_rvv10_gap_without_spin_orbit_coupling_eV": 1.87, "spin_orbit_coupling_included": true, "bare_ionisation_energy_eV": 6.14, "bare_electron_affinity_eV": 3.8}, "fit": "2 cells of ZnSe(110) on 1 of CaTiO₃(001), with [001] along [100], in 41.5 Å² and 110 atoms; the film is strained by −3.5% and −4.5% in the plane and +3.1% along its normal", "values": {"valence_offset_eV": 2.69, "conduction_offset_eV": 1.1, "work_of_separation_J_per_m2": 0.99, "shortest_distance_across_A": 2.01, "interface_dipole_eV": 1.51, "alignment": "staggered (type II), with the lower conduction edge in CaTiO₃ and the higher valence edge in ZnSe"}, "standard_errors": {}, "definitions": {"valence_offset_eV": "The film's valence edge less the substrate's.", "conduction_offset_eV": "The film's conduction edge less the substrate's.", "work_of_separation_J_per_m2": "The energy to part the interface into two relaxed slabs, with the film still strained.", "shortest_distance_across_A": "The shortest distance between an atom of the substrate and one of the film.", "interface_dipole_eV": "How far joining raises the film's levels against the substrate's, from where a common vacuum level puts them."}, "search": ["the learned potential PET-MAD, with D3's dispersion, relaxed 32 placings, and has a work of separation of 1.05 J/m² for this one", "CaTiO₃ ends, before relaxing and in one cell of its face, in O₂, O at 0.7 Å, Ca₂Ti₂ at 1.1 Å, O at 1.5 Å", "ZnSe ends, before relaxing and in one cell of its face, in ZnSe, ZnSe at 2.0 Å"], "other_endings": [], "bonding": "shortest distance across 2.01 Å (Zn–O, the film's atom first); contacts within 1.17 times their covalent radii and 0.7 Å of both atoms' shortest: Zn–O 4.8 per nm² at 2.01 Å, Se–Ca 4.8 per nm² at 2.96–2.97 Å", "structure": {"cell_A": [[5.444, 0.0, 0.0], [0.0, 7.62, 0.0], [0.0, 0.0, 51.84]], "symbols": "O O O Ca Ti Ti Ca O O O O O O Ca Ti Ti Ca O O O O O O Ca Ti Ti Ca O O O O O O Ca Ti Ti Ca O O O O O O Ca Ti Ti Ca O O O O O O Ca Ti Ti Ca O O O O O O Ca Ti Ti Ca O O O Zn Se Zn Se Zn Se Zn Se Zn Se Zn Se Zn Se Zn Se Zn Se Zn Se Zn Se Zn Se Zn Se Zn Se Zn Se Zn Se Zn Se Zn Se Zn Se Zn Se", "substrate_atoms": 70, "positions_from_the_learned_potential_A": [[1.77, 3.75, 6.71], [1.77, 0.07, 6.71], [5.26, 5.72, 7.18], [2.92, 1.91, 7.62], [0.28, 7.57, 7.63], [0.28, 3.86, 7.63], [2.89, 5.72, 7.4], [5.28, 1.91, 7.64], [3.81, 4.02, 8.71], [3.81, 7.42, 8.71], [1.05, 4.06, 9.26], [1.05, 7.37, 9.26], [2.57, 1.9, 9.89], [5.23, 5.72, 10.28], [2.79, 0.01, 10.27], [2.79, 3.81, 10.27], [0.24, 1.91, 10.34], [2.84, 5.72, 10.68], [4.3, 3.5, 11.42], [4.3, 0.31, 11.42], [1.58, 3.51, 11.85], [1.58, 0.3, 11.85], [0.1, 5.72, 12.57], [2.95, 1.9, 12.93], [0.0, 0.0, 12.97], [0.0, 3.81, 12.97], [2.5, 5.72, 13.02], [5.34, 1.9, 13.38], [3.86, 4.11, 14.1], [3.86, 7.32, 14.1], [1.14, 4.11, 14.53], [1.14, 7.32, 14.53], [2.62, 1.9, 15.25], [5.22, 5.72, 15.61], [2.72, 0.0, 15.66], [2.72, 3.81, 15.66], [0.22, 1.9, 15.7], [2.82, 5.72, 16.06], [4.3, 3.51, 16.78], [4.3, 0.3, 16.78], [1.58, 3.51, 17.21], [1.58, 0.3, 17.21], [0.1, 5.72, 17.93], [2.95, 1.9, 18.29], [0.0, 0.0, 18.34], [0.0, 3.81, 18.34], [2.5, 5.72, 18.38], [5.34, 1.9, 18.74], [3.87, 4.1, 19.42], [3.87, 7.33, 19.42], [1.17, 4.08, 19.93], [1.17, 7.35, 19.94], [2.66, 1.91, 20.67], [5.2, 5.71, 20.87], [2.7, 7.6, 21.04], [2.7, 3.81, 21.04], [0.22, 1.9, 21.0], [2.84, 5.72, 21.38], [4.5, 3.69, 21.93], [4.49, 0.12, 21.93], [1.88, 3.59, 22.76], [1.88, 0.22, 22.76], [0.3, 5.71, 23.25], [2.98, 1.9, 24.05], [0.0, 0.0, 23.46], [0.0, 3.81, 23.46], [2.74, 5.71, 23.78], [0.01, 1.9, 23.57], [4.13, 3.94, 24.74], [4.13, 7.48, 24.74], [2.8, 1.89, 44.45], [3.97, 3.79, 45.13], [5.07, 7.6, 42.98], [1.09, 1.89, 42.81], [2.4, 1.89, 40.77], [3.85, 7.6, 40.84], [5.1, 7.6, 38.75], [1.1, 1.88, 38.75], [2.38, 1.88, 36.7], [3.82, 7.6, 36.7], [5.1, 7.6, 34.64], [1.1, 1.88, 34.64], [2.38, 1.88, 32.58], [3.82, 7.6, 32.58], [5.1, 7.6, 30.52], [1.1, 1.88, 30.54], [2.34, 1.89, 28.45], [3.81, 7.6, 28.49], [5.12, 7.55, 26.48], [1.14, 1.89, 26.39], [2.8, 5.7, 44.45], [3.97, 7.6, 45.13], [5.07, 3.79, 42.98], [1.09, 5.7, 42.81], [2.4, 5.7, 40.77], [3.85, 3.79, 40.84], [5.1, 3.79, 38.75], [1.1, 5.69, 38.75], [2.38, 5.69, 36.7], [3.82, 3.79, 36.7], [5.1, 3.79, 34.64], [1.1, 5.69, 34.64], [2.38, 5.69, 32.58], [3.82, 3.79, 32.58], [5.1, 3.79, 30.52], [1.1, 5.69, 30.53], [2.36, 5.7, 28.45], [3.81, 3.79, 28.49], [5.12, 3.84, 26.48], [1.22, 5.7, 26.34]], "relaxed_positions_A": [[1.77, 3.75, 6.71], [1.77, 0.07, 6.71], [5.26, 5.72, 7.18], [2.92, 1.91, 7.62], [0.28, 7.57, 7.63], [0.28, 3.86, 7.63], [2.89, 5.72, 7.4], [5.28, 1.91, 7.64], [3.81, 4.02, 8.71], [3.81, 7.42, 8.71], [1.05, 4.06, 9.26], [1.05, 7.37, 9.26], [2.57, 1.9, 9.89], [5.23, 5.72, 10.28], [2.79, 0.01, 10.27], [2.79, 3.81, 10.27], [0.24, 1.91, 10.34], [2.84, 5.72, 10.68], [4.3, 3.5, 11.42], [4.3, 0.31, 11.42], [1.58, 3.51, 11.85], [1.58, 0.3, 11.85], [0.1, 5.72, 12.57], [2.95, 1.9, 12.93], [0.0, 0.0, 12.97], [0.0, 3.81, 12.97], [2.5, 5.72, 13.02], [5.34, 1.9, 13.38], [3.86, 4.11, 14.1], [3.86, 7.32, 14.1], [1.14, 4.11, 14.53], [1.14, 7.32, 14.53], [2.62, 1.9, 15.25], [5.22, 5.72, 15.61], [2.72, 0.0, 15.66], [2.72, 3.81, 15.66], [0.22, 1.9, 15.7], [2.82, 5.72, 16.06], [4.3, 3.51, 16.78], [4.3, 0.3, 16.78], [1.58, 3.51, 17.21], [1.58, 0.3, 17.21], [0.1, 5.72, 17.93], [2.95, 1.9, 18.29], [0.0, 0.0, 18.34], [0.0, 3.81, 18.34], [2.5, 5.72, 18.38], [5.34, 1.9, 18.74], [3.87, 4.1, 19.41], [3.87, 7.32, 19.41], [1.17, 4.07, 19.92], [1.17, 7.36, 19.92], [2.67, 1.91, 20.67], [5.2, 5.71, 20.87], [2.71, 7.61, 21.05], [2.71, 3.82, 21.05], [0.22, 1.9, 21.01], [2.82, 5.71, 21.37], [4.49, 3.7, 21.93], [4.49, 0.11, 21.93], [1.88, 3.58, 22.76], [1.88, 0.23, 22.76], [0.28, 5.71, 23.23], [2.99, 1.9, 24.07], [0.0, 0.0, 23.46], [0.0, 3.81, 23.46], [2.76, 5.71, 23.79], [-0.03, 1.9, 23.53], [4.12, 3.94, 24.74], [4.12, 7.48, 24.74], [2.79, 1.9, 44.47], [3.96, 3.8, 45.16], [5.07, 7.61, 43.0], [1.08, 1.9, 42.84], [2.39, 1.89, 40.8], [3.84, 7.61, 40.86], [5.09, 7.6, 38.78], [1.09, 1.89, 38.78], [2.37, 1.89, 36.72], [3.81, 7.6, 36.72], [5.09, 7.6, 34.66], [1.09, 1.89, 34.66], [2.37, 1.89, 32.6], [3.81, 7.6, 32.6], [5.09, 7.61, 30.54], [1.09, 1.89, 30.54], [2.32, 1.89, 28.45], [3.8, 7.61, 28.49], [5.1, 7.55, 26.49], [1.13, 1.89, 26.37], [2.79, 5.71, 44.47], [3.96, 7.61, 45.16], [5.07, 3.8, 43.0], [1.08, 5.71, 42.84], [2.39, 5.7, 40.8], [3.84, 3.8, 40.86], [5.09, 3.79, 38.78], [1.09, 5.7, 38.78], [2.37, 5.7, 36.72], [3.81, 3.79, 36.72], [5.09, 3.79, 34.66], [1.09, 5.7, 34.66], [2.37, 5.7, 32.6], [3.81, 3.79, 32.6], [5.09, 3.8, 30.54], [1.09, 5.7, 30.53], [2.34, 5.7, 28.45], [3.8, 3.79, 28.49], [5.11, 3.85, 26.49], [1.21, 5.7, 26.32]], "largest_force_eV_per_A": 0.062}, "run_times": ["structure search with the learned potential PET-MAD and D3 (110 atoms): 220 s on 16 vCPUs (Intel Xeon).", "r²SCAN+rVV10 potentials and edges of a bulk crystal in our DFT code, 2 runs (2 to 20 atoms): 5 to 10 s each on 16 vCPUs (AMD EPYC, Intel Xeon).", "HSE06 band edges of a bulk crystal in our DFT code (20 atoms): 12 s on 60 vCPUs (AMD EPYC).", "HSE06 band edges of a bulk crystal in our DFT code (2 atoms): 6 s on 16 vCPUs (AMD EPYC).", "r²SCAN+rVV10 relaxation of a slab in our DFT code, 3 runs (40 to 110 atoms): 39 to 503 s each on 16 vCPUs (AMD EPYC).", "r²SCAN+rVV10 single point of a slab in our DFT code, 3 runs (40 to 110 atoms): 38 to 236 s each on 16 vCPUs (AMD EPYC)."]}